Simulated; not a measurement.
{"material": "C2/m TiO(20-1) on Pbcn CaB₂O₄(101)", "family": "metals on semiconductors and insulators", "design": {"substrate": "CaB2O4", "film": "TiO", "fit": 1}, "method": "One abrupt interface between two stoichiometric slabs in vacuum, at 0 K, with the film strained to the substrate. Indices are on the axes of each space group's standard setting. Each crystal was relaxed beforehand in r²SCAN+rVV10 in VASP. The learned potential PET-MAD ranked its faces and endings, and with D3 chose the arrangement, and but for magnetic metals and some other magnets set the film's thinning and inner displacements and each slab's far face, which DFT holds as they are. r²SCAN+rVV10 in our DFT code (PAW, 480 eV, dipole correction) relaxed up to 6 Å on each side of the interface, and the same atoms of each slab alone, for up to three pairs of endings. The values are those of the pair with the highest work of separation less the cost of its two cuts, which is the potential's less what the bare slabs gain in DFT. Band edges are those of the unstrained bulk crystals in HSE06, plus any spin–orbit shift from r²SCAN in VASP, lined up by the atoms' potentials in each slab's middle, and followed to the interface along any field there.", "check_against_measurements": {"summary": "The barriers were compared with published measurements on 249 pairs, whatever face was measured and with a pair's two barriers related by its measured gap, and were 0.45 eV off for electrons and 0.53 for holes (root mean square), with the largest misses on wide gaps. Their differences between two substrates under one metal beat predicting none, though for electrons only narrowly without the gaps of over 5 eV, but those between two metals on one substrate didn't: they were 0.44 eV off against 0.38, though 70% of those measured at 0.2 eV or more had the right sign. The works were compared with those of 62 pairs, mostly from liquid drops on ceramics or glass and then raised by 28% (the median by which the solid metals' calculated surface energies exceed their liquids' measured surface tensions), and were 0.76 J/m² too high on average, most of all on nitrides, SiC and diamond, and their differences were worse than predicting none (1.04 against 0.54 J/m²). The dipole is unchecked. Where two metals' barriers were calculated to differ by 0.65 eV or more, the measured difference was typically a third of that, so a ranking of metals is the calculation's, and may not hold in real contacts. The 25 electron barriers that were calculated at 0.6 eV or less, with 1.5 eV or more for holes, were 0.5 eV too low on average. About a fifth of the library was added after this comparison: most of its magnets, ordered alloys and semimetals, every crystal of over 24 atoms, and those with Pr, Nd or a noble gas. Eleven electron barriers with those metals, seven of them Cr's, were then 0.77 eV off, or 0.43 without Cr on BN, which was 2.2 eV too low. Three more were stopped unfinished.", "properties": {"electron barrier": {"bar": "missed, with an error in a change of substrate of 0.63 eV, against a bar of 0.40 and 1.31 for predicting no change", "least_change_taken_as_resolved": "0.65 eV"}, "hole barrier": {"bar": "missed, with an error in a change of substrate of 0.80 eV, against a bar of 0.40 and 1.71 for predicting no change", "least_change_taken_as_resolved": "0.8 eV"}}, "failed": {"a barrier's change between two metals on one substrate": "an error of 0.44 eV, against a bar of 0.40 and 0.38 for predicting no change", "work of separation": "an error in a change of 1.04 J/m², against a bar of 0.45 and 0.54 for predicting no change"}}, "known_limit": "Against measurements of liquid metals on crystals with a gap, this method's works of separation did worse than predicting no change. They are those of ideal, clean faces, and can be many times the measured ones, above all on diamond, SiC and nitrides.", "warnings": ["Only those faces of CaB₂O₄ that have small cells were tried, so it may have one of lower energy.", "Nothing tests how far the two crystals would react in time, or whether this interface could be grown. Other faces, endings or oxygen contents can give very different values."], "caution": "Some of these results are doubtful; see the notes after them.", "substrate": {"formula": "CaB2O4", "space_group": "Pbcn", "lattice_lengths_A": [11.622, 4.276, 6.104], "face": "(101)", "cells_in_the_ending": 1, "outer_planes_before_relaxing": "O, BO at 0.4 Å, BO₂ at 0.9 Å, Ca₂ at 1.4 Å (the cut goes through a plane of BO₂, and leaves it partly filled, with BO)", "on_the_relaxed_bare_face": "each element's outermost atom lies at a depth of 0.0 Å for O, 0.3 Å for B and 1.4 Å for Ca", "hse06_gap_eV": 7.22, "r2scan_rvv10_gap_without_spin_orbit_coupling_eV": 5.96, "spin_orbit_coupling_included": false, "bare_ionisation_energy_eV": 8.23, "bare_electron_affinity_eV": 1.01}, "film": {"formula": "TiO", "space_group": "C2/m", "lattice_lengths_A": [9.291, 4.128, 5.825], "face": "(20-1)", "cells_in_the_ending": 1, "outer_planes_before_relaxing": "Ti₃O₂, TiO₃ at 2.1 Å, Ti at 2.3 Å", "on_the_relaxed_bare_face": "each element's outermost atom lies at a depth of 0.0 Å for O and 0.3 Å for Ti", "note": "The lattice lengths are the unstrained crystal's, and the bare levels the strained film's.", "bare_work_function_eV": 2.7}, "fit": "2 cells of TiO(20-1) on 1 of CaB₂O₄(101), with [010] along [010], in 56.1 Å² and 158 atoms; the film is strained by +4.7% and +3.6% in the plane and −2.8% along its normal", "values": {"electron_barrier_eV": 1.26, "hole_barrier_eV": 5.96, "work_of_separation_J_per_m2": 1.31, "shortest_distance_across_A": 2.06, "interface_dipole_eV": 0.43}, "standard_errors": {}, "definitions": {"electron_barrier_eV": "The substrate's conduction edge less the Fermi level.", "hole_barrier_eV": "The Fermi level less the substrate's valence edge.", "work_of_separation_J_per_m2": "The energy to part the interface into two relaxed slabs, with the film still strained.", "shortest_distance_across_A": "The shortest distance between an atom of the substrate and one of the film.", "interface_dipole_eV": "How far joining raises the film's levels against the substrate's, from where a common vacuum level puts them."}, "search": ["the learned potential PET-MAD, with D3's dispersion, relaxed 32 placings of 2 pairs of endings, and has a work of separation of 1.59 J/m² for this one", "CaB₂O₄ ends, before relaxing and in one cell of its face, in O, BO at 0.4 Å, BO₂ at 0.9 Å, Ca₂ at 1.4 Å (the cut goes through a plane of BO₂, and leaves it partly filled, with BO)", "TiO ends, before relaxing and in one cell of its face, in Ti₃O₂, TiO₃ at 2.1 Å, Ti at 2.3 Å"], "other_endings": ["in the same DFT with TiO ending in TiO₃, Ti at 0.3 Å, Ti₃O₂ at 2.2 Å, which ranks 0.06 J/m² behind: electron barrier 1.93 eV, hole barrier 5.29 eV, dipole −0.28 eV and work of separation 1.23 J/m², with a bare work function of 2.66 eV for TiO and O–B nearest across (its joined cell's furthest atom, of O, moved 0.50 Å)"], "bonding": "shortest distance across 2.06 Å (Ti–O, the film's atom first); contacts within 1.17 times their covalent radii and 0.7 Å of both atoms' shortest: Ti–O 12.5 per nm² at 2.06–2.41 Å, O–Ca 1.8 per nm² at 2.37 Å, Ti–B 10.7 per nm² at 2.42–2.63 Å", "structure": {"cell_A": [[4.276, 0.0, 0.0], [0.0, 13.127, 0.0], [0.0, 0.0, 44.8]], "symbols": "O O B O O B Ca Ca B O O B O O O O B O O B Ca Ca B O O B O O O O B O O B Ca Ca B O O B O O O O B O O B Ca Ca B O O B O O O O B O O B Ca Ca B O O B O O O O B O O B Ca Ca B O O B O O O O B O O B Ca Ca B O O B O O Ti O O O Ti O Ti Ti Ti O Ti O O O Ti O Ti Ti Ti O Ti O O O Ti O Ti Ti Ti O Ti O O O Ti O Ti Ti Ti O Ti O O O Ti O Ti Ti Ti O Ti O O O Ti O Ti Ti Ti O", "substrate_atoms": 98, "positions_from_the_learned_potential_A": [[1.17, 4.68, 7.59], [3.66, 6.22, 7.29], [0.72, 5.92, 7.5], [1.52, 7.07, 7.72], [3.32, 10.49, 8.36], [2.88, 7.03, 8.05], [0.98, 9.24, 8.67], [1.18, 2.99, 8.85], [2.9, 11.54, 9.0], [3.29, 7.84, 9.05], [1.51, 11.69, 9.21], [0.76, 12.79, 9.53], [3.65, 12.58, 9.6], [3.22, 3.16, 9.89], [1.2, 0.9, 9.81], [0.71, 4.46, 10.58], [3.61, 4.31, 10.46], [2.85, 5.35, 10.92], [0.98, 9.19, 10.96], [1.47, 5.5, 11.1], [3.3, 7.85, 11.3], [3.1, 1.23, 11.28], [1.42, 10.18, 11.71], [1.03, 6.56, 11.73], [2.8, 10.27, 11.93], [3.56, 11.36, 12.32], [0.66, 11.15, 12.37], [1.15, 1.69, 12.6], [3.12, 12.55, 12.7], [3.61, 3.09, 13.0], [0.72, 2.87, 13.03], [1.47, 3.96, 13.46], [3.29, 7.72, 13.65], [2.85, 4.06, 13.66], [0.98, 6.39, 14.03], [1.16, 12.95, 14.03], [2.85, 8.72, 14.4], [3.29, 5.05, 14.41], [1.47, 8.81, 14.6], [0.72, 9.9, 15.02], [3.61, 9.68, 15.06], [3.13, 0.26, 15.34], [1.15, 11.09, 15.42], [0.67, 1.67, 15.7], [3.56, 1.45, 15.74], [2.81, 2.54, 16.16], [0.99, 6.3, 16.35], [1.42, 2.64, 16.36], [3.3, 4.97, 16.73], [3.11, 11.53, 16.73], [1.42, 7.3, 17.1], [0.99, 3.64, 17.11], [2.81, 7.39, 17.3], [3.56, 8.48, 17.72], [0.67, 8.27, 17.76], [1.15, 11.97, 18.04], [3.13, 9.67, 18.12], [3.61, 0.25, 18.4], [0.72, 0.03, 18.44], [1.47, 1.12, 18.86], [3.29, 4.88, 19.05], [2.85, 1.22, 19.06], [0.98, 3.55, 19.43], [1.16, 10.11, 19.43], [2.85, 5.88, 19.8], [3.29, 2.22, 19.81], [1.47, 5.97, 20.0], [0.72, 7.06, 20.43], [3.61, 6.85, 20.46], [2.99, 10.52, 20.87], [1.13, 8.21, 20.98], [0.54, 11.95, 21.06], [3.44, 11.74, 21.15], [2.67, 12.83, 21.52], [0.96, 3.31, 21.78], [1.29, 12.87, 21.76], [3.2, 2.07, 22.1], [3.26, 8.67, 22.02], [1.38, 4.38, 22.41], [0.82, 0.65, 22.61], [2.76, 4.55, 22.57], [3.51, 5.6, 23.01], [0.62, 5.41, 22.95], [0.56, 9.28, 23.88], [3.13, 6.8, 23.49], [3.17, 10.09, 25.39], [0.21, 10.12, 24.84], [1.01, 11.13, 25.42], [3.01, 2.09, 24.48], [2.44, 11.29, 25.77], [0.68, 0.59, 24.82], [1.1, 7.14, 24.39], [2.6, 3.06, 25.28], [2.89, 12.58, 25.49], [1.21, 3.11, 25.65], [0.47, 4.29, 26.18], [3.35, 4.19, 25.7], [1.06, 5.56, 25.99], [2.82, 11.05, 37.43], [0.69, 6.65, 37.48], [2.82, 9.11, 37.51], [0.68, 11.43, 37.5], [2.83, 7.01, 37.28], [2.83, 11.22, 35.5], [2.83, 9.03, 35.49], [0.69, 6.97, 35.5], [0.69, 11.24, 35.47], [0.69, 9.1, 35.39], [2.83, 6.81, 33.65], [2.83, 8.98, 33.46], [0.69, 11.25, 33.47], [0.69, 6.95, 33.47], [0.69, 9.12, 33.29], [2.82, 6.84, 31.54], [0.7, 11.23, 31.52], [2.82, 9.07, 31.46], [0.69, 6.88, 31.45], [2.83, 11.27, 31.42], [0.69, 9.03, 29.53], [0.7, 11.18, 29.51], [0.66, 6.89, 29.48], [2.82, 9.1, 29.46], [0.66, 4.74, 29.24], [0.71, 9.05, 27.34], [0.63, 6.87, 27.59], [2.66, 5.1, 27.46], [2.87, 9.14, 27.48], [2.83, 7.05, 27.27], [0.69, 4.49, 37.43], [2.83, 0.08, 37.48], [0.68, 2.55, 37.51], [2.82, 4.86, 37.5], [0.69, 0.45, 37.28], [0.69, 4.66, 35.5], [0.69, 2.47, 35.49], [2.83, 0.41, 35.5], [2.83, 4.68, 35.47], [2.82, 2.54, 35.39], [0.69, 0.25, 33.65], [0.69, 2.42, 33.46], [2.82, 4.69, 33.47], [2.83, 0.39, 33.47], [2.83, 2.56, 33.29], [0.69, 0.26, 31.56], [2.83, 4.67, 31.49], [0.68, 2.51, 31.47], [2.83, 0.3, 31.44], [0.69, 4.72, 31.38], [2.85, 2.37, 29.56], [2.81, 4.58, 29.39], [2.84, 0.25, 29.46], [0.71, 2.56, 29.49], [2.83, 11.28, 29.33], [2.94, 2.15, 27.48], [2.82, 0.1, 27.49], [0.71, 11.22, 27.53], [0.83, 2.25, 27.61], [0.72, 0.19, 27.26]], "relaxed_positions_A": [[1.17, 4.68, 7.59], [3.66, 6.22, 7.29], [0.72, 5.92, 7.5], [1.52, 7.07, 7.72], [3.32, 10.49, 8.36], [2.88, 7.03, 8.05], [0.98, 9.24, 8.67], [1.18, 2.99, 8.85], [2.9, 11.54, 9.0], [3.29, 7.84, 9.05], [1.51, 11.69, 9.21], [0.76, 12.79, 9.53], [3.65, 12.58, 9.6], [3.22, 3.16, 9.89], [1.2, 0.9, 9.81], [0.71, 4.46, 10.58], [3.61, 4.31, 10.46], [2.85, 5.35, 10.92], [0.98, 9.19, 10.96], [1.47, 5.5, 11.1], [3.3, 7.85, 11.3], [3.1, 1.23, 11.28], [1.42, 10.18, 11.71], [1.03, 6.56, 11.73], [2.8, 10.27, 11.93], [3.56, 11.36, 12.32], [0.66, 11.15, 12.37], [1.15, 1.69, 12.6], [3.12, 12.55, 12.7], [3.61, 3.09, 13.0], [0.72, 2.87, 13.03], [1.47, 3.96, 13.46], [3.29, 7.72, 13.65], [2.85, 4.06, 13.66], [0.98, 6.39, 14.03], [1.16, 12.95, 14.03], [2.85, 8.72, 14.4], [3.29, 5.05, 14.41], [1.47, 8.81, 14.6], [0.72, 9.9, 15.02], [3.61, 9.68, 15.06], [3.13, 0.26, 15.34], [1.15, 11.09, 15.42], [0.67, 1.67, 15.7], [3.56, 1.45, 15.74], [2.81, 2.54, 16.16], [0.99, 6.3, 16.35], [1.42, 2.64, 16.36], [3.3, 4.97, 16.73], [3.11, 11.53, 16.73], [1.42, 7.3, 17.1], [0.99, 3.64, 17.11], [2.81, 7.39, 17.3], [3.56, 8.48, 17.72], [0.67, 8.27, 17.76], [1.15, 11.97, 18.04], [3.13, 9.67, 18.12], [3.61, 0.25, 18.4], [0.72, 0.03, 18.44], [1.47, 1.12, 18.86], [3.29, 4.88, 19.05], [2.85, 1.22, 19.06], [0.98, 3.55, 19.43], [1.16, 10.11, 19.43], [2.85, 5.88, 19.8], [3.29, 2.22, 19.81], [1.47, 5.97, 20.0], [0.72, 7.06, 20.43], [3.61, 6.85, 20.46], [3.06, 10.53, 20.79], [1.14, 8.24, 20.88], [0.6, 11.96, 20.98], [3.5, 11.74, 21.07], [2.75, 12.85, 21.43], [1.02, 3.39, 21.74], [1.36, 12.9, 21.66], [3.26, 2.11, 22.15], [3.17, 8.71, 22.13], [1.46, 4.45, 22.4], [0.89, 0.7, 22.47], [2.84, 4.58, 22.56], [3.6, 5.63, 23.02], [0.7, 5.48, 22.93], [0.7, 9.21, 23.6], [3.19, 6.81, 23.51], [3.18, 9.98, 24.94], [0.25, 10.07, 24.53], [1.0, 11.08, 25.12], [3.11, 2.0, 24.39], [2.46, 11.15, 25.54], [0.71, 0.42, 24.72], [1.23, 7.18, 24.53], [2.69, 2.94, 25.23], [2.92, 12.46, 25.25], [1.29, 2.98, 25.55], [0.55, 4.16, 26.2], [3.41, 4.07, 25.67], [1.11, 5.43, 25.89], [2.89, 10.84, 37.24], [0.76, 6.43, 37.3], [2.89, 8.9, 37.33], [0.75, 11.21, 37.32], [2.9, 6.8, 37.1], [2.9, 11.01, 35.32], [2.9, 8.82, 35.31], [0.76, 6.76, 35.32], [0.76, 11.02, 35.29], [0.76, 8.89, 35.21], [2.9, 6.6, 33.47], [2.9, 8.76, 33.28], [0.76, 11.04, 33.29], [0.76, 6.74, 33.28], [0.76, 8.91, 33.11], [2.89, 6.67, 31.35], [0.78, 11.02, 31.36], [2.91, 8.84, 31.27], [0.75, 6.74, 31.29], [2.9, 11.05, 31.27], [0.79, 8.83, 29.37], [0.8, 10.99, 29.37], [0.71, 6.77, 29.33], [2.93, 9.03, 29.25], [0.71, 4.59, 29.02], [0.77, 8.97, 27.13], [0.64, 6.79, 27.47], [2.74, 5.07, 27.34], [2.91, 9.3, 27.24], [2.88, 7.02, 27.06], [0.76, 4.28, 37.24], [2.9, -0.13, 37.3], [0.75, 2.34, 37.33], [2.89, 4.65, 37.32], [0.76, 0.24, 37.1], [0.76, 4.44, 35.32], [0.76, 2.25, 35.31], [2.9, 0.19, 35.32], [2.9, 4.46, 35.29], [2.89, 2.32, 35.21], [0.76, 0.04, 33.47], [0.76, 2.2, 33.28], [2.89, 4.48, 33.29], [2.9, 0.18, 33.28], [2.9, 2.34, 33.11], [0.76, 0.07, 31.36], [2.88, 4.49, 31.32], [0.76, 2.28, 31.29], [2.9, 0.1, 31.28], [0.75, 4.52, 31.16], [2.88, 2.14, 29.36], [2.86, 4.42, 29.22], [2.94, 0.1, 29.28], [0.76, 2.43, 29.31], [2.93, 11.18, 29.19], [3.05, 1.92, 27.29], [2.93, -0.19, 27.26], [0.88, 11.08, 27.38], [0.95, 2.07, 27.44], [0.82, 0.05, 27.06]], "largest_force_eV_per_A": 0.199}, "notes_on_the_results": {"warnings": ["CaB₂O₄'s bare levels, and so the dipole, are those of its partly filled plane, and may be far from a real surface's. So may the line-up, where the crystals hardly bond.", "The joined cell has rearranged, moving an atom of O in CaB₂O₄ by 1.3 Å, and another search could end elsewhere."]}, "run_times": ["structure search with the learned potential PET-MAD and D3 (158 atoms): 711 s on 16 vCPUs (AMD EPYC).", "r²SCAN+rVV10 potentials and edges of a bulk crystal in our DFT code (28 atoms): 9 s on 16 vCPUs (AMD EPYC).", "HSE06 band edges of a bulk crystal in our DFT code (28 atoms): 10 s on 60 vCPUs (AMD EPYC).", "r²SCAN+rVV10 relaxation of a slab in our DFT code, 5 runs (60 to 158 atoms): 71 to 885 s each on 16 vCPUs (AMD EPYC, Intel Xeon).", "r²SCAN+rVV10 single point of a slab in our DFT code, 2 runs (158 atoms): 182 to 192 s each on 60 vCPUs (AMD EPYC).", "r²SCAN+rVV10 single point of a slab in our DFT code, 3 runs (60 to 98 atoms): 60 to 101 s each on 16 vCPUs (AMD EPYC, Intel Xeon)."]}